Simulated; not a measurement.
{"material": "P4/mmm Ba₂Nb₅O₉(001) on Fm-3m LiCl(100)", "family": "metals on semiconductors and insulators", "design": {"substrate": "LiCl", "film": "Ba2Nb5O9", "fit": 1}, "method": "One abrupt interface between two stoichiometric slabs in vacuum, at 0 K, with the film strained to the substrate. Indices are on the axes of each space group's standard setting. Each crystal was relaxed beforehand in r²SCAN+rVV10 in VASP. The learned potential PET-MAD ranked its faces and endings, and with D3 chose the arrangement, and but for magnetic metals and some other magnets set the film's thinning and inner displacements and each slab's far face, which DFT holds as they are. r²SCAN+rVV10 in our DFT code (PAW, 480 eV, dipole correction) relaxed up to 6 Å on each side of the interface, and the same atoms of each slab alone, for up to three pairs of endings. The values are those of the pair with the highest work of separation less the cost of its two cuts, which is the potential's less what the bare slabs gain in DFT. Band edges are those of the unstrained bulk crystals in HSE06, plus any spin–orbit shift from r²SCAN in VASP, lined up by the atoms' potentials in each slab's middle, and followed to the interface along any field there.", "check_against_measurements": {"summary": "The barriers were compared with published measurements on 249 pairs, whatever face was measured and with a pair's two barriers related by its measured gap, and were 0.45 eV off for electrons and 0.53 for holes (root mean square), with the largest misses on wide gaps. Their differences between two substrates under one metal beat predicting none, though for electrons only narrowly without the gaps of over 5 eV, but those between two metals on one substrate didn't: they were 0.44 eV off against 0.38, though 70% of those measured at 0.2 eV or more had the right sign. The works were compared with those of 62 pairs, mostly from liquid drops on ceramics or glass and then raised by 28% (the median by which the solid metals' calculated surface energies exceed their liquids' measured surface tensions), and were 0.76 J/m² too high on average, most of all on nitrides, SiC and diamond, and their differences were worse than predicting none (1.04 against 0.54 J/m²). The dipole is unchecked. Where two metals' barriers were calculated to differ by 0.65 eV or more, the measured difference was typically a third of that, so a ranking of metals is the calculation's, and may not hold in real contacts. The 25 electron barriers that were calculated at 0.6 eV or less, with 1.5 eV or more for holes, were 0.5 eV too low on average. About a fifth of the library was added after this comparison: most of its magnets, ordered alloys and semimetals, every crystal of over 24 atoms, and those with Pr, Nd or a noble gas. Eleven electron barriers with those metals, seven of them Cr's, were then 0.77 eV off, or 0.43 without Cr on BN, which was 2.2 eV too low. Three more were stopped unfinished.", "properties": {"electron barrier": {"bar": "missed, with an error in a change of substrate of 0.63 eV, against a bar of 0.40 and 1.31 for predicting no change", "least_change_taken_as_resolved": "0.65 eV"}, "hole barrier": {"bar": "missed, with an error in a change of substrate of 0.80 eV, against a bar of 0.40 and 1.71 for predicting no change", "least_change_taken_as_resolved": "0.8 eV"}}, "failed": {"a barrier's change between two metals on one substrate": "an error of 0.44 eV, against a bar of 0.40 and 0.38 for predicting no change", "work of separation": "an error in a change of 1.04 J/m², against a bar of 0.45 and 0.54 for predicting no change"}}, "known_limit": "Against measurements of liquid metals on crystals with a gap, this method's works of separation did worse than predicting no change. They are those of ideal, clean faces, and can be many times the measured ones, above all on diamond, SiC and nitrides. Our DFT code often warns that a k-mesh, which is shifted off Γ, lacks the crystal's symmetry. For 107 bulk crystals with that warning, the HSE06 gaps were within 0.1 eV of VASP's. Its effect on the slabs is untested.", "warnings": ["Nothing tests how far the two crystals would react in time, or whether this interface could be grown. Other faces, endings or oxygen contents can give very different values."], "caution": "Some of these results are doubtful; see the notes after them.", "substrate": {"formula": "LiCl", "space_group": "Fm-3m", "lattice_lengths_A": [5.083, 5.083, 5.083], "face": "(100)", "cells_in_the_ending": 1, "outer_planes_before_relaxing": "LiCl, LiCl at 2.5 Å", "on_the_relaxed_bare_face": "each element's outermost atom lies at a depth of 0.0 Å for Cl and 0.2 Å for Li", "hse06_gap_eV": 7.89, "r2scan_rvv10_gap_without_spin_orbit_coupling_eV": 7.33, "spin_orbit_coupling_included": false, "bare_ionisation_energy_eV": 7.85, "bare_electron_affinity_eV": -0.05}, "film": {"formula": "Ba2Nb5O9", "space_group": "P4/mmm", "lattice_lengths_A": [4.168, 4.168, 12.203], "face": "(001)", "cells_in_the_ending": 1, "outer_planes_before_relaxing": "NbO₂, Nb₂O at 2.1 Å", "on_the_relaxed_bare_face": "each element's outermost atom lies at a depth of 0.0 Å for O, 0.1 Å for Nb and 6.2 Å for Ba", "note": "The lattice lengths are the unstrained crystal's, and the bare levels the strained film's.", "bare_work_function_eV": 2.59}, "fit": "4 cells of Ba₂Nb₅O₉(001) on 5 of LiCl(100), with [010] along [01-3], in 64.6 Å² and 144 atoms; the film is strained by −3.6% and −3.6% in the plane and +2.6% along its normal", "values": {"electron_barrier_eV": 3.25, "hole_barrier_eV": 4.64, "work_of_separation_J_per_m2": 0.57, "shortest_distance_across_A": 2.07, "interface_dipole_eV": -0.61}, "standard_errors": {}, "definitions": {"electron_barrier_eV": "The substrate's conduction edge less the Fermi level.", "hole_barrier_eV": "The Fermi level less the substrate's valence edge.", "work_of_separation_J_per_m2": "The energy to part the interface into two relaxed slabs, with the film still strained.", "shortest_distance_across_A": "The shortest distance between an atom of the substrate and one of the film.", "interface_dipole_eV": "How far joining raises the film's levels against the substrate's, from where a common vacuum level puts them."}, "search": ["the learned potential PET-MAD, with D3's dispersion, relaxed 32 placings of 2 pairs of endings, and has a work of separation of 0.71 J/m² for this one", "LiCl ends, before relaxing and in one cell of its face, in LiCl, LiCl at 2.5 Å", "Ba₂Nb₅O₉ ends, before relaxing and in one cell of its face, in NbO₂, Nb₂O at 2.1 Å"], "other_endings": ["in the same DFT with Ba₂Nb₅O₉ ending in BaO, NbO₂ at 2.1 Å, which ranks 0.36 J/m² behind: electron barrier 0.47 eV, hole barrier 7.42 eV, dipole +1.90 eV and work of separation 0.21 J/m², with a bare work function of 2.32 eV for Ba₂Nb₅O₉ and Ba–Cl nearest across (its joined cell's furthest atom, of Li, moved 0.20 Å; less sure, for a field in a slab)"], "bonding": "shortest distance across 2.07 Å (O–Li, the film's atom first); contacts within 1.17 times their covalent radii and 0.7 Å of both atoms' shortest: O–Li 6.2 per nm² at 2.07 Å, Nb–Cl 6.2 per nm² at 2.80–2.81 Å, Nb–Li 6.2 per nm² at 3.32–3.33 Å", "structure": {"cell_A": [[3.594, 7.188, 0.0], [-7.188, 3.594, 0.0], [0.0, 0.0, 44.8]], "symbols": "Li Cl Li Cl Li Cl Li Cl Li Cl Li Cl Li Cl Li Cl Li Cl Li Cl Li Cl Li Cl Li Cl Li Cl Li Cl Li Cl Li Cl Li Cl Li Cl Li Cl Li Cl Li Cl Li Cl Li Cl Li Cl Li Cl Li Cl Li Cl Li Cl Li Cl Li Cl Li Cl Li Cl Li Cl Li Cl Li Cl Li Cl Li Cl Li Cl Li Cl Ba O Nb O O O Ba O O Nb Nb Nb O Nb O O Ba O Nb O O O Ba O O Nb Nb Nb O Nb O O Ba O Nb O O O Ba O O Nb Nb Nb O Nb O O Ba O Nb O O O Ba O O Nb Nb Nb O Nb O O", "substrate_atoms": 80, "positions_from_the_learned_potential_A": [[-1.79, 5.39, 7.02], [-3.59, 3.59, 6.84], [-3.58, 3.6, 9.38], [-1.8, 5.39, 9.45], [-1.8, 5.39, 11.97], [-3.59, 3.59, 11.97], [-3.59, 3.59, 14.51], [-1.8, 5.39, 14.51], [-1.8, 5.39, 17.05], [-3.59, 3.59, 17.05], [-3.59, 3.59, 19.59], [-1.8, 5.39, 19.59], [-1.84, 5.38, 22.0], [-3.65, 3.6, 22.17], [-3.6, 3.35, 24.55], [-2.04, 5.19, 24.87], [-1.79, 8.99, 7.02], [-3.59, 7.19, 6.84], [-3.58, 7.19, 9.38], [-1.8, 8.98, 9.45], [-1.8, 8.98, 11.97], [-3.59, 7.19, 11.97], [-3.59, 7.19, 14.51], [-1.8, 8.98, 14.51], [-1.8, 8.98, 17.05], [-3.59, 7.19, 17.05], [-3.59, 7.19, 19.59], [-1.8, 8.98, 19.59], [-1.78, 8.95, 22.0], [-3.59, 7.19, 22.23], [-3.58, 7.19, 24.68], [-1.59, 8.73, 24.89], [-5.39, 5.39, 7.02], [-3.59, 10.78, 6.84], [-7.18, 3.6, 9.38], [-5.39, 5.39, 9.45], [-5.39, 5.39, 11.97], [0.0, 0.0, 11.97], [0.0, 0.0, 14.51], [-5.39, 5.39, 14.51], [-5.39, 5.39, 17.05], [0.0, 0.0, 17.05], [0.0, 0.0, 19.59], [-5.39, 5.39, 19.59], [-5.41, 5.44, 22.0], [-7.13, 3.59, 22.18], [0.0, 0.26, 24.55], [-5.59, 5.64, 24.88], [1.8, 5.39, 7.02], [0.0, 3.59, 6.84], [0.01, 3.6, 9.38], [1.8, 5.39, 9.45], [1.8, 5.39, 11.97], [-0.0, 3.59, 11.97], [-0.0, 3.59, 14.51], [1.8, 5.39, 14.51], [1.8, 5.39, 17.05], [-0.0, 3.59, 17.05], [-0.0, 3.59, 19.59], [1.8, 5.39, 19.59], [1.84, 5.42, 21.99], [0.0, 3.65, 22.17], [-0.25, 3.59, 24.54], [2.07, 5.59, 24.89], [-1.79, 1.8, 7.02], [0.0, 7.19, 6.84], [0.01, 7.19, 9.38], [-1.8, 1.79, 9.45], [-1.8, 1.8, 11.97], [-0.0, 7.19, 11.97], [-0.0, 7.19, 14.51], [-1.8, 1.8, 14.51], [-1.8, 1.8, 17.05], [-0.0, 7.19, 17.05], [-0.0, 7.19, 19.59], [-1.8, 1.8, 19.59], [-1.8, 1.8, 22.08], [0.0, 7.13, 22.18], [0.25, 7.18, 24.55], [-1.8, 1.8, 24.65], [-5.4, 3.59, 37.91], [-2.7, 4.48, 37.96], [-2.7, 4.48, 35.92], [-4.5, 5.38, 35.95], [-3.6, 2.69, 35.95], [-2.7, 4.48, 33.92], [-5.4, 3.59, 33.78], [-4.5, 5.38, 31.84], [-3.6, 2.69, 31.8], [-2.7, 4.48, 31.73], [-4.49, 5.38, 29.66], [-3.6, 2.7, 29.61], [-5.4, 3.59, 29.79], [-2.61, 4.53, 27.58], [-4.43, 5.38, 27.6], [-3.6, 2.75, 27.5], [-3.6, 7.18, 37.91], [-0.91, 8.07, 37.96], [-0.91, 8.08, 35.92], [-2.7, 8.98, 35.95], [-1.8, 6.28, 35.95], [-0.91, 8.08, 33.92], [-3.6, 7.18, 33.78], [-2.7, 8.98, 31.84], [-1.8, 6.28, 31.84], [-0.9, 8.08, 31.73], [-2.71, 8.98, 29.66], [-1.8, 6.29, 29.66], [-3.6, 7.18, 29.81], [-0.95, 8.17, 27.58], [-2.77, 8.97, 27.6], [-1.81, 6.35, 27.61], [-1.8, 1.79, 37.91], [0.89, 2.68, 37.96], [0.89, 2.69, 35.92], [-0.91, 3.58, 35.95], [-0.01, 0.89, 35.95], [0.89, 2.69, 33.92], [-1.8, 1.79, 33.78], [-0.91, 3.58, 31.8], [-0.01, 0.89, 31.8], [0.89, 2.68, 31.73], [-0.89, 3.58, 29.61], [-0.01, 0.88, 29.61], [-1.81, 1.79, 29.76], [0.93, 2.6, 27.58], [-0.85, 3.58, 27.5], [-0.02, 0.83, 27.5], [-0.0, 5.39, 37.91], [2.69, 6.28, 37.96], [2.69, 6.28, 35.92], [0.89, 7.18, 35.95], [1.79, 4.48, 35.95], [2.69, 6.28, 33.92], [-0.01, 5.38, 33.78], [0.89, 7.19, 31.8], [1.78, 4.49, 31.84], [2.68, 6.29, 31.73], [0.89, 7.18, 29.61], [1.78, 4.48, 29.66], [-0.01, 5.38, 29.79], [2.6, 6.24, 27.58], [0.83, 7.18, 27.5], [1.78, 4.42, 27.6]], "relaxed_positions_A": [[-1.79, 5.39, 7.02], [-3.59, 3.59, 6.84], [-3.58, 3.6, 9.38], [-1.8, 5.39, 9.45], [-1.8, 5.39, 11.97], [-3.59, 3.59, 11.97], [-3.59, 3.59, 14.51], [-1.8, 5.39, 14.51], [-1.8, 5.39, 17.05], [-3.59, 3.59, 17.05], [-3.59, 3.59, 19.59], [-1.8, 5.39, 19.59], [-1.9, 5.41, 22.16], [-3.65, 3.58, 22.14], [-3.61, 3.38, 24.54], [-2.0, 5.17, 24.83], [-1.79, 8.99, 7.02], [-3.59, 7.19, 6.84], [-3.58, 7.19, 9.38], [-1.8, 8.98, 9.45], [-1.8, 8.98, 11.97], [-3.59, 7.19, 11.97], [-3.59, 7.19, 14.51], [-1.8, 8.98, 14.51], [-1.8, 8.98, 17.05], [-3.59, 7.19, 17.05], [-3.59, 7.19, 19.59], [-1.8, 8.98, 19.59], [-1.82, 8.88, 22.16], [-3.59, 7.19, 22.1], [-3.6, 7.18, 26.69], [-1.58, 8.79, 24.83], [-5.39, 5.39, 7.02], [-3.59, 10.78, 6.84], [-7.18, 3.6, 9.38], [-5.39, 5.39, 9.45], [-5.39, 5.39, 11.97], [0.0, 0.0, 11.97], [0.0, 0.0, 14.51], [-5.39, 5.39, 14.51], [-5.39, 5.39, 17.05], [0.0, 0.0, 17.05], [0.0, 0.0, 19.59], [-5.39, 5.39, 19.59], [-5.37, 5.49, 22.16], [-7.13, 3.6, 22.14], [0.01, 0.2, 24.55], [-5.61, 5.59, 24.83], [1.8, 5.39, 7.02], [0.0, 3.59, 6.84], [0.01, 3.6, 9.38], [1.8, 5.39, 9.45], [1.8, 5.39, 11.97], [0.0, 3.59, 11.97], [0.0, 3.59, 14.51], [1.8, 5.39, 14.51], [1.8, 5.39, 17.05], [0.0, 3.59, 17.05], [0.0, 3.59, 19.59], [1.8, 5.39, 19.59], [1.9, 5.37, 22.16], [-0.01, 3.65, 22.14], [-0.21, 3.6, 24.55], [1.99, 5.61, 24.83], [-1.79, 1.8, 7.02], [0.0, 7.19, 6.84], [0.01, 7.19, 9.38], [-1.8, 1.79, 9.45], [-1.8, 1.8, 11.97], [0.0, 7.19, 11.97], [0.0, 7.19, 14.51], [-1.8, 1.8, 14.51], [-1.8, 1.8, 17.05], [0.0, 7.19, 17.05], [0.0, 7.19, 19.59], [-1.8, 1.8, 19.59], [-1.8, 1.8, 22.13], [0.01, 7.13, 22.14], [0.21, 7.18, 24.55], [-1.8, 1.79, 24.6], [-5.39, 3.59, 37.84], [-2.7, 4.48, 37.89], [-2.7, 4.48, 35.85], [-4.5, 5.38, 35.88], [-3.6, 2.68, 35.88], [-2.7, 4.48, 33.85], [-5.39, 3.59, 33.71], [-4.5, 5.38, 31.74], [-3.59, 2.68, 31.7], [-2.7, 4.48, 31.66], [-4.49, 5.38, 29.59], [-3.59, 2.7, 29.52], [-5.39, 3.58, 29.65], [-2.58, 4.51, 27.5], [-4.39, 5.45, 27.51], [-3.61, 2.77, 27.42], [-3.6, 7.18, 37.84], [-0.9, 8.07, 37.89], [-0.9, 8.08, 35.85], [-2.7, 8.97, 35.88], [-1.8, 6.28, 35.88], [-0.9, 8.08, 33.85], [-3.6, 7.18, 33.71], [-2.7, 8.98, 31.74], [-1.79, 6.28, 31.74], [-0.9, 8.08, 31.66], [-2.7, 8.98, 29.59], [-1.8, 6.28, 29.59], [-3.6, 7.18, 29.69], [-0.93, 8.2, 27.5], [-2.8, 8.9, 27.51], [-1.87, 6.39, 27.51], [-1.8, 1.79, 37.84], [0.89, 2.68, 37.89], [0.89, 2.69, 35.85], [-0.9, 3.58, 35.88], [-0.0, 0.89, 35.88], [0.89, 2.68, 33.85], [-1.8, 1.79, 33.71], [-0.9, 3.58, 31.7], [-0.01, 0.89, 31.7], [0.89, 2.68, 31.66], [-0.89, 3.58, 29.52], [-0.01, 0.88, 29.52], [-1.8, 1.79, 29.63], [0.92, 2.57, 27.5], [-0.82, 3.59, 27.42], [0.01, 0.81, 27.42], [-0.0, 5.39, 37.84], [2.69, 6.27, 37.89], [2.69, 6.28, 35.85], [0.89, 7.18, 35.88], [1.79, 4.48, 35.88], [2.69, 6.28, 33.85], [-0.0, 5.38, 33.71], [0.9, 7.19, 31.7], [1.79, 4.48, 31.74], [2.69, 6.28, 31.66], [0.88, 7.18, 29.52], [1.79, 4.48, 29.59], [-0.0, 5.38, 29.65], [2.57, 6.26, 27.5], [0.81, 7.17, 27.42], [1.87, 4.38, 27.51]], "largest_force_eV_per_A": 0.022}, "notes_on_the_results": {"warnings": ["The joined cell has rearranged, moving an atom of Li in LiCl by 2.0 Å, and another search could end elsewhere."]}, "run_times": ["structure search with the learned potential PET-MAD and D3 (144 atoms): 208 s on 16 vCPUs (AMD EPYC).", "r²SCAN+rVV10 potentials and edges of a bulk crystal in our DFT code (2 atoms): 7 s on 16 vCPUs (AMD EPYC).", "HSE06 band edges of a bulk crystal in our DFT code (2 atoms): 4 s on 16 vCPUs (AMD EPYC).", "r²SCAN+rVV10 relaxation of a slab in our DFT code, 4 runs (64 to 144 atoms): 259 to 4,693 s each on 16 vCPUs (AMD EPYC, Intel Xeon).", "r²SCAN+rVV10 single point of a slab in our DFT code, 4 runs (64 to 144 atoms): 128 to 1,322 s each on 16 vCPUs (AMD EPYC, Intel Xeon).", "r²SCAN+rVV10 relaxation of a slab in our DFT code (80 atoms): 116 s on 16 vCPUs (Intel Xeon).", "r²SCAN+rVV10 single point of a slab in our DFT code (80 atoms): 139 s on 16 vCPUs (Intel Xeon)."]}